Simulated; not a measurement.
{"series": "Substitutes for Rh, and its vacancy, at the 1/2⟨110⟩ 60° dislocation in Rh", "what_changes": "the defect", "about": "These values are gathered from the members' own records, and the series may have further members that aren't given here. A pair of members is compared in the methods that have both. The methods disagree on it if two put it in opposite orders, each by more than any stated margin, and it's otherwise too close to tell if one is within that margin. Signs are counted likewise. A percentage is null where the mean size is within the margin. Agreement between methods doesn't show that they're right.", "quantities": [{"quantity": "the binding energy at the best place found, in eV (positive for attraction)", "methods_and_checks": ["Plane-wave PAW DFT, on periodic arrays of dislocations 1 to 4 nm apart. PBEsol relaxed the structures, or RPBE those of Fe, Co and Ni, and the other methods are single points. This kind of calculation narrowly missed its check against measurements. r²SCAN gave 9 of 13 bindings within a factor of 1.5 (median error 18%), while H in Al, N in Fe, O in Ta and Ag in Al were 36 to 70% too weak. Differences between like cases had 13 of 16 signs right, but a median error of 53%, where 50% was allowed. That covers only the hosts Al, Fe, Ni, Cu, Ag, Ta and W."], "members": [{"member": "vacancy", "r²SCAN": 0.8}, {"member": "Mg"}, {"member": "Al", "r²SCAN": 0.2}, {"member": "Si", "PBEsol": 0.6}, {"member": "P"}, {"member": "S"}, {"member": "Ar", "note": "Its record lists doubts."}, {"member": "Sc", "RPBE": 0.6}, {"member": "Ti", "PBEsol": 0.3}, {"member": "V", "PBEsol": 0.15, "r²SCAN": 0.15, "RPBE": 0.12}, {"member": "Cr", "PBEsol": 0.2, "r²SCAN": 0.11, "RPBE": 0.13}, {"member": "Mn", "r²SCAN": 0.11, "RPBE": 0.13}, {"member": "Co", "note": "Its record lists doubts.", "r²SCAN": 0.3}, {"member": "Ni", "note": "Its record lists doubts."}, {"member": "Cu"}, {"member": "Zn"}, {"member": "Ga"}, {"member": "Ge", "r²SCAN": 0.4}, {"member": "Y"}, {"member": "Zr"}, {"member": "Nb"}, {"member": "Mo", "RPBE": 0.2}, {"member": "Ru", "note": "Its record lists doubts.", "PBEsol": 0.01, "r²SCAN": 0.01, "RPBE": 0.02}, {"member": "Pd"}, {"member": "Ag"}, {"member": "In"}, {"member": "Sn"}, {"member": "Sb"}, {"member": "Hf", "PBEsol": 0.7, "RPBE": 0.6}, {"member": "Ta"}, {"member": "W", "r²SCAN": 0.3}, {"member": "Re", "PBEsol": 0.16, "r²SCAN": 0.16, "RPBE": 0.12}, {"member": "Os", "note": "Its record lists doubts.", "PBEsol": 0.02, "r²SCAN": 0.01, "RPBE": -0.01}, {"member": "Ir", "PBEsol": 0.03, "r²SCAN": 0.02, "RPBE": 0.01}, {"member": "Pt", "PBEsol": 0.13, "r²SCAN": 0.12, "RPBE": 0.11}, {"member": "Au"}, {"member": "Bi", "RPBE": 0.9}]}]}